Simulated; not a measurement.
{"series": "Adsorption of compounds of Ru on GaN(0001), with NH₂ on three in four of the top Ga atoms and NH₃ on the rest", "what_changes": "the ligands", "about": "These values are gathered from the members' own records, and the series may have further members that aren't given here. A pair of members is compared in the methods that have both. The methods disagree on it if two put it in opposite orders, each by more than any stated margin, and it's otherwise too close to tell if one is within that margin. Signs are counted likewise. A percentage is null where the mean size is within the margin. Agreement between methods doesn't show that they're right.", "quantities": [{"quantity": "adsorption energy, in eV", "methods_and_checks": ["Plane-wave PAW DFT, with one adsorbate in a periodic slab's cell. A learned potential proposed the poses, r²SCAN+rVV10 relaxed the best, and the other functionals took its lowest structure, which they relaxed again on metals and left as it was elsewhere, so another form may be lower in them. Each value is for the lowest structure found in which the adsorbate stays whole, counted from the clean slab and the free adsorbate, and is negative for binding. A member that reacted in every start, or in effect in its lowest structure, is missing. Reactions weren't searched for and no barrier was calculated, so a member with no remark on a lower product may be only metastable too. Members can also differ in their cell, as each one's coverage shows, and unlike surfaces in their slab's thickness and in how fully they're ended."], "members": [{"member": "RuO4", "note": "1.0 per nm²; no bond to the surface; its class is unchecked against measurements; its own record has a doubt", "r²SCAN+rVV10": -0.47, "rev-vdW-DF2": -0.35, "RPBE-D3": -0.46, "HSE06-D3": -0.43}, {"member": "RuCp2", "note": "1.0 per nm²; no bond to the surface; its class is unchecked against measurements", "r²SCAN+rVV10": -0.54, "rev-vdW-DF2": -0.43, "RPBE-D3": -0.52, "HSE06-D3": -0.57, "ωB97M-V": -0.59}, {"member": "Ru(EtCp)2", "note": "1.0 per nm²; no bond to the surface; its class is unchecked against measurements", "r²SCAN+rVV10": -0.78, "rev-vdW-DF2": -0.69, "RPBE-D3": -0.75, "HSE06-D3": -0.84, "ωB97M-V": -0.85}], "agreement": {"margin": 0.05, "all methods": {"on_each_member's_sign": {"agree": 3, "disagree": 0}, "on_each_pair's_order": {"agree": 3, "disagree": 0}}, "rev-vdW-DF2 against r²SCAN+rVV10": {"on_each_member's_sign": {"agree": 3, "disagree": 0}, "on_each_pair's_order": {"agree": 3, "disagree": 0}, "mean_difference": 0.107, "mean_absolute_difference_as_percent_of_the_mean_size": 17.9, "mean_absolute_difference_in_changes_between_members_as_percent_of_their_mean_size": 9.7}, "RPBE-D3 against r²SCAN+rVV10": {"on_each_member's_sign": {"agree": 3, "disagree": 0}, "on_each_pair's_order": {"agree": 3, "disagree": 0}, "mean_difference": 0.02, "mean_absolute_difference_as_percent_of_the_mean_size": 3.4, "mean_absolute_difference_in_changes_between_members_as_percent_of_their_mean_size": 6.5}, "HSE06-D3 against r²SCAN+rVV10": {"on_each_member's_sign": {"agree": 3, "disagree": 0}, "on_each_pair's_order": {"agree": 3, "disagree": 0}, "mean_difference": -0.0167, "mean_absolute_difference_as_percent_of_the_mean_size": 7.3, "mean_absolute_difference_in_changes_between_members_as_percent_of_their_mean_size": 32.3}, "ωB97M-V against r²SCAN+rVV10": {"on_each_member's_sign": {"agree": 2, "disagree": 0}, "on_each_pair's_order": {"agree": 1, "disagree": 0}, "mean_difference": -0.06, "mean_absolute_difference_as_percent_of_the_mean_size": 9.1, "mean_absolute_difference_in_changes_between_members_as_percent_of_their_mean_size": 8.3}}}]}